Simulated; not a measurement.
{"series": "Pairs of a vacancy of As with a defect on a site of Ga in zinc-blende GaAs, at the charge -2", "what_changes": "the partner", "about": "These values are gathered from the members' own records, and the series may have further members that aren't given here. A pair of members is compared in the methods that have both. The methods disagree on it if two put it in opposite orders, each by more than any stated margin, and it's otherwise too close to tell if one is within that margin. Signs are counted likewise. A percentage is null where the mean size is within the margin. Agreement between methods doesn't show that they're right.", "quantities": [{"quantity": "the relaxation volume with the Fermi level tied to the valence band's edge, in Å³", "methods_and_checks": ["Plane-wave PAW DFT, from supercells' stresses, with each method on its own lattice. Against measurements, and as a share of their mean size, HSE06 missed the volumes of 12 dopants in Si, Ge, GaAs and diamond by 20% on average, the pressure shifts of 16 levels in Si, Ge, GaAs and InP by 19%, and the traceless dipoles of 6 defects in Si and diamond by 26%, with every clear sign right. Most of those levels' shifts are largely the band's own. No other host was checked, and so no oxide or nitride."], "members": [{"member": "Mg on a site of Ga", "HSE06": -19.6, "DD-r²SCAN": -19.2, "r²SCAN": -19.9, "HSEsol": -20.5}, {"member": "a vacancy of Ga", "HSE06": -24.7, "DD-r²SCAN": -24.2, "r²SCAN": -24.9}], "agreement": {"margin": 0.7, "all methods": {"on_each_member's_sign": {"agree": 2, "disagree": 0}, "on_each_pair's_order": {"agree": 1, "disagree": 0}}, "DD-r²SCAN against HSE06": {"on_each_member's_sign": {"agree": 2, "disagree": 0}, "on_each_pair's_order": {"agree": 1, "disagree": 0}, "mean_difference": 0.45, "mean_absolute_difference_as_percent_of_the_mean_size": 2.0, "mean_absolute_difference_in_changes_between_members_as_percent_of_their_mean_size": 2.0}, "r²SCAN against HSE06": {"on_each_member's_sign": {"agree": 2, "disagree": 0}, "on_each_pair's_order": {"agree": 1, "disagree": 0}, "mean_difference": -0.25, "mean_absolute_difference_as_percent_of_the_mean_size": 1.1, "mean_absolute_difference_in_changes_between_members_as_percent_of_their_mean_size": 2.0}}}]}